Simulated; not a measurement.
{"title": "Diffusion of Rh through CoSi₂, as an interstitial", "series": ["Guests in CoSi₂, between the sites", "Rh in silicides, between the sites"], "method": "Plane-wave PAW DFT in our DFT code, in a neutral periodic cell of the ideal crystal, of fixed size, at 0 K, with no zero-point energy or spin–orbit coupling. The learned potential PET-OMat-S 1.0 proposed starting structures, and gives none of the values. r²SCAN relaxed them with quicker settings: a 2×2×2 k-mesh, a smearing of 0.2 eV, coarser grids, larger cores for a host's late metals, and plane waves that fade out around 390 eV. r²SCAN's energies are single points at those structures, on a 5×5×5 mesh (interpolated from a coarser one) with that cutoff at 510 eV and a search for lower electronic and magnetic states, and are extrapolated from a smearing of 0.1 eV to none. PBEsol, RPBE and optB86b-vdW gave single points on the coarse mesh, with spin only where r²SCAN has moments and with those structures stretched to each one's own lattice, and take r²SCAN's correction for the mesh.", "search": "The potential found 27 forms and tried 133 paths between them. r²SCAN then made 24 relaxations, screened the saddles that could matter by single points, and made 4 climbing-image elastic bands, from bent starts. No saddle's vibrations were calculated. The search lets the guest push out a host atom that stays near, but adds no other defect to the ideal crystal. This is diffusion through the perfect lattice, while in a real film grain boundaries are often much faster.", "definitions": "The migration barrier is the highest saddle of the lowest path found on which the guest can travel without end, over the defect's lowest form. The highest saddle over the guest's own element is the solution energy plus the barrier. The guest comes from face-centred cubic Rh. A relaxation volume is by how much the defect would swell a free crystal, and directions are on the conventional cell's three axes.", "known_errors": "Interstitials' barriers in compounds haven't been checked against measurements. In tests, a final mesh 1.6 times as dense moved 9 barriers by 0.01 eV on average (0.4% of their size, and 0.03 eV at most), and 21 vacancies' formation energies by 0.03 eV on average (1.4% of their size, and 0.13 eV at most). Cells of twice the size moved 14 barriers by 0.09 eV on average (3.0% of their size, and 0.39 eV at most), and 12 vacancies' formation energies by 0.07 eV on average (2.3% of their size, and 0.29 eV at most). VASP in our DFT code's place moved 7 barriers by 0.01 eV on average (0.3% of their size, and 0.02 eV at most), and 4 vacancies' formation energies by 0.01 eV on average (0.3% of their size, and 0.02 eV at most). The search can miss a lower path or form. Of 53 routes that a test searched again, twice as hard and with other potentials, 4 ended with a saddle or a resting form over 0.1 eV lower, and 2 with one that much higher, by up to 23% of the barrier. ", "host": {"name": "CoSi₂", "structure": "fluorite", "space_group": "Fm-3m (225)", "r²SCAN lattice constants, Å": [5.316, 5.316, 5.316], "r²SCAN bulk modulus, GPa": 197, "supercell": "192 sites, at least 15.04 Å from their images", "formation energy, eV per atom": {"r²SCAN": -0.41, "PBEsol": -0.58, "RPBE": -0.41, "optB86b-vdW": -0.45}, "r²SCAN mean Bader charges, e": {"Co": -1.16, "Si": 0.58}, "r²SCAN chemical potentials, in eV from the pure elements'": {"Co-rich": {"Co": 0.0, "Si": -0.62}, "Si-rich": {"Co": -1.23, "Si": 0.0}}}, "values": {"migration barrier, eV": {"r²SCAN": 2.64, "PBEsol": 2.62, "RPBE": 2.39, "optB86b-vdW": 2.47}, "solution energy, eV": {"r²SCAN": -0.81, "PBEsol": -0.81, "RPBE": -0.68, "optB86b-vdW": -0.58}, "highest saddle over the guest's own element, eV": {"r²SCAN": 1.84, "PBEsol": 1.81, "RPBE": 1.71, "optB86b-vdW": 1.89}, "directions": "That barrier is for travel in all three dimensions.", "agreement": "r²SCAN, PBEsol, RPBE and optB86b-vdW put the migration barrier from 2.39 to 2.64 eV, a spread of 9% of r²SCAN's value."}, "rates": {"about": "Each is log₁₀ of a rate in s⁻¹, as ν exp(−E/kT) with that functional's energy. ν is 5.3 THz, the frequency in a sine-shaped well of the limiting hop's r²SCAN height, length and mass. That leaves out the entropy and the number of equivalent hops, which can add two or more decades, and an error of 0.1 eV is 0.75 decades at 400 °C.", "one interstitial's passages over the highest saddle": {"100 °C": {"r²SCAN": -23.0, "PBEsol": -22.6, "RPBE": -19.6, "optB86b-vdW": -20.7}, "400 °C": {"r²SCAN": -7.1, "PBEsol": -6.9, "RPBE": -5.2, "optB86b-vdW": -5.8}, "800 °C": {"r²SCAN": 0.3, "PBEsol": 0.4, "RPBE": 1.5, "optB86b-vdW": 1.1}}}, "the lowest form, in r²SCAN": {"form": "The guest is on a site of Co, 0.08 Å from its centre. An atom of Co (2.6 Å from the guest) lies off the sites, 2.4 Å from an atom of Si.", "guest's nearest atoms' distances, Å": {"Si": [2.41, 2.41, 2.41, 2.41, 2.45, 2.45, 2.45, 2.45], "Co": [2.62]}, "guest's Bader charge, e": -1.69, "guest's Bader volume, Å³": 18.7, "guest's moment, μB": 0.0, "relaxation volume, Å³": 9.5, "atoms around the guest (x y z from it, Å)": "Si -1.26 -1.45 1.45; Si -1.26 1.45 -1.45; Si -1.26 1.45 1.45; Si -1.26 -1.45 -1.45; Si 1.48 -1.38 1.38; Si 1.48 1.38 -1.38; Si 1.48 -1.38 -1.38; Si 1.48 1.38 1.38; Co -2.62 0.00 0.00"}, "the highest saddle, in r²SCAN": {"on a hop in which": "an atom of Co moves 2.62 Å", "that atom's nearest atoms' distances, Å": {"Si": [2.18, 2.19, 2.24, 2.24], "Rh": [2.74]}, "guest's nearest atoms' distances, Å": {"Si": [2.33, 2.34, 2.4, 2.4, 2.63, 2.63, 2.63, 2.63], "Co": [2.63, 2.64, 2.67, 2.67, 2.74, 2.79]}, "guest's Bader charge, e": -0.89, "guest's Bader volume, Å³": 15.1, "guest's moment, μB": 0.02, "relaxation volume, Å³": 16.7, "atoms around the guest (x y z from it, Å)": "Si 1.47 -1.01 1.50; Si 1.48 -1.00 -1.51; Si -1.51 -0.88 -1.65; Si -1.52 -0.87 1.65; Si 1.42 1.69 -1.42; Si 1.42 1.69 1.42; Co 2.61 0.30 0.00; Si -1.43 1.69 -1.42; Si -1.42 1.69 1.42; Co -2.63 0.22 0.00; Co 0.02 0.33 2.65; Co 0.02 0.33 -2.65; Co -1.35 -2.38 0.00; Co -0.01 2.79 0.00"}, "path": {"about": "Energies here are r²SCAN's with the quicker settings, over form A, which is the lowest with the final ones. These hops can be repeated without end, and each round advances the guest by 2.66 Å along [0 1 0] on average.", "forms": {"A": {"energy, eV": 0.0, "form": "The guest is on a site of Co, 0.08 Å from its centre. An atom of Co (2.6 Å from the guest) lies off the sites, 2.4 Å from an atom of Si."}, "B": {"energy, eV": 1.48, "form": "The guest lies off the sites, 2.18 Å from the nearest. Empty or shared site: Co (2.4 Å from the guest). An atom of Co (3.6 Å from the guest) lies off the sites, 2.36 Å from an atom of Si."}, "C": {"energy, eV": 0.23, "form": "The guest lies off the sites, 2.3 Å from the nearest."}}, "hops": [{"from": "A", "to": "B", "in which": "the guest moves 2.45 Å", "top, eV": 2.27}, {"from": "B", "to": "C", "in which": "an atom of Co moves 2.62 Å", "top, eV": 2.57}, {"from": "C", "to": "B", "in which": "an atom of Co moves 2.62 Å", "top, eV": 2.57}, {"from": "B", "to": "A", "in which": "the guest moves 2.45 Å", "top, eV": 2.27}]}, "run_times": ["r²SCAN relaxation of the perfect supercell, in our DFT code (192 atoms): 121 s on 16 vCPUs (AMD EPYC).", "r²SCAN single points at the full cutoff, on the fine mesh with a search for lower electronic states, and on the coarse mesh, in our DFT code, 4 runs (192 to 193 atoms): 898 to 2,477 s each on 32 vCPUs (AMD EPYC, AMD EPYC 9755).", "single points in PBEsol, RPBE, optB86b-vdW, in our DFT code (192 atoms): 211 s on 8 vCPUs (AMD EPYC).", "relaxations of a reference crystal or molecule in each functional, in our DFT code, 8 runs (1 to 8 atoms): 6 to 29 s each on 8 vCPUs (AMD EPYC).", "a search for forms and paths with the learned potential PET-OMat-S 1.0, which only proposes structures, 2 runs (193 atoms): 3,268 to 4,308 s each on 8 vCPUs (AMD EPYC, Intel Xeon).", "a stretch of the search for the lowest path, which is many r²SCAN relaxations and elastic bands, in our DFT code, 5 runs (193 atoms): 8 to 15,176 s each on 16 vCPUs (AMD EPYC, Intel Xeon).", "single points in PBEsol, RPBE, optB86b-vdW, in our DFT code (193 atoms): 61 s on one H100."]}